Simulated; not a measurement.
{"material": "P2₁/c Co₂Al₉(101) on P6₃/mmc LiO(0001)", "family": "metals on semiconductors and insulators", "design": {"substrate": "LiO", "film": "Co2Al9", "fit": 1}, "method": "One abrupt interface between two stoichiometric slabs in vacuum, at 0 K, with the film strained to the substrate. Indices are on the axes of each space group's standard setting. Each crystal was relaxed beforehand in r²SCAN+rVV10 in VASP. The learned potential PET-MAD ranked its faces and endings, and with D3 chose the arrangement, and but for magnetic metals and some other magnets set the film's thinning and inner displacements and each slab's far face, which DFT holds as they are. r²SCAN+rVV10 in our DFT code (PAW, 480 eV, dipole correction) relaxed up to 6 Å on each side of the interface, and the same atoms of each slab alone, for up to three pairs of endings. The values are those of the pair with the highest work of separation less the cost of its two cuts, which is the potential's less what the bare slabs gain in DFT. Band edges are those of the unstrained bulk crystals in HSE06, plus any spin–orbit shift from r²SCAN in VASP, lined up by the atoms' potentials in each slab's middle, and followed to the interface along any field there.", "check_against_measurements": {"summary": "The barriers were compared with published measurements on 249 pairs, whatever face was measured and with a pair's two barriers related by its measured gap, and were 0.45 eV off for electrons and 0.53 for holes (root mean square), with the largest misses on wide gaps. Their differences between two substrates under one metal beat predicting none, though for electrons only narrowly without the gaps of over 5 eV, but those between two metals on one substrate didn't: they were 0.44 eV off against 0.38, though 70% of those measured at 0.2 eV or more had the right sign. The works were compared with those of 62 pairs, mostly from liquid drops on ceramics or glass and then raised by 28% (the median by which the solid metals' calculated surface energies exceed their liquids' measured surface tensions), and were 0.76 J/m² too high on average, most of all on nitrides, SiC and diamond, and their differences were worse than predicting none (1.04 against 0.54 J/m²). The dipole is unchecked. Where two metals' barriers were calculated to differ by 0.65 eV or more, the measured difference was typically a third of that, so a ranking of metals is the calculation's, and may not hold in real contacts. The 25 electron barriers that were calculated at 0.6 eV or less, with 1.5 eV or more for holes, were 0.5 eV too low on average. About a fifth of the library was added after this comparison: most of its magnets, ordered alloys and semimetals, every crystal of over 24 atoms, and those with Pr, Nd or a noble gas. Eleven electron barriers with those metals, seven of them Cr's, were then 0.77 eV off, or 0.43 without Cr on BN, which was 2.2 eV too low. Three more were stopped unfinished.", "properties": {"electron barrier": {"bar": "missed, with an error in a change of substrate of 0.63 eV, against a bar of 0.40 and 1.31 for predicting no change", "least_change_taken_as_resolved": "0.65 eV"}, "hole barrier": {"bar": "missed, with an error in a change of substrate of 0.80 eV, against a bar of 0.40 and 1.71 for predicting no change", "least_change_taken_as_resolved": "0.8 eV"}}, "failed": {"a barrier's change between two metals on one substrate": "an error of 0.44 eV, against a bar of 0.40 and 0.38 for predicting no change", "work of separation": "an error in a change of 1.04 J/m², against a bar of 0.45 and 0.54 for predicting no change"}}, "known_limit": "Against measurements of liquid metals on crystals with a gap, this method's works of separation did worse than predicting no change. They are those of ideal, clean faces, and can be many times the measured ones, above all on diamond, SiC and nitrides.", "warnings": ["Nothing tests how far the two crystals would react in time, or whether this interface could be grown. Other faces, endings or oxygen contents can give very different values."], "caution": "Some of these results are doubtful; see the notes after them.", "substrate": {"formula": "LiO", "space_group": "P6_3/mmc", "lattice_lengths_A": [3.1, 3.1, 7.562], "face": "(0001)", "cells_in_the_ending": 2, "outer_planes_before_relaxing": "Li, O₂ at 1.1 Å, Li₂ at 1.9 Å, O₂ at 2.7 Å", "on_the_relaxed_bare_face": "each element's outermost atom lies at a depth of 0.0 Å for Li and 0.6 Å for O", "hse06_gap_eV": 4.36, "r2scan_rvv10_gap_without_spin_orbit_coupling_eV": 2.72, "spin_orbit_coupling_included": false, "bare_ionisation_energy_eV": 4.11, "bare_electron_affinity_eV": -0.25}, "film": {"formula": "Co2Al9", "space_group": "P2_1/c", "lattice_lengths_A": [6.127, 6.216, 8.448], "face": "(101)", "cells_in_the_ending": 1, "outer_planes_before_relaxing": "CoAl, Al₂ at 0.4 Å, Al₂ at 0.7 Å, Al₂ at 1.1 Å", "on_the_relaxed_bare_face": "each element's outermost atom lies at a depth of 0.0 Å for Co and 0.1 Å for Al", "note": "The lattice lengths are the unstrained crystal's, and the bare levels the strained film's.", "bare_work_function_eV": 4.16}, "fit": "1 cell of Co₂Al₉(101) on 8 of LiO(0001), with [010] along [11-20], in 66.6 Å² and 215 atoms; the film is strained by −0.2% and −1.2% in the plane and +0.6% along its normal", "values": {"electron_barrier_eV": 1.42, "hole_barrier_eV": 2.94, "work_of_separation_J_per_m2": 6.88, "shortest_distance_across_A": 1.76, "interface_dipole_eV": 2.98}, "standard_errors": {"work_of_separation_J_per_m2": 0.02, "electron_barrier_eV": 0.36, "hole_barrier_eV": 0.36, "interface_dipole_eV": 0.35, "shortest_distance_across_A": 0.01}, "definitions": {"electron_barrier_eV": "The substrate's conduction edge less the Fermi level.", "hole_barrier_eV": "The Fermi level less the substrate's valence edge.", "work_of_separation_J_per_m2": "The energy to part the interface into two relaxed slabs, with the film still strained.", "shortest_distance_across_A": "The shortest distance between an atom of the substrate and one of the film.", "interface_dipole_eV": "How far joining raises the film's levels against the substrate's, from where a common vacuum level puts them.", "standard_errors": "Rough allowances for tied endings, a field in a slab, charge in r²SCAN's bands or a semimetal's gap on the k-mesh. They aren't statistical, and leave out the method's own error."}, "search": ["the learned potential PET-MAD, with D3's dispersion, relaxed 96 placings of 3 pairs of endings, and has a work of separation of 6.92 J/m² for this one", "LiO(0001) is made neutral by a partly filled outer plane, and ends, before relaxing and in 2 cells of its face, in Li, O₂ at 1.1 Å, Li₂ at 1.9 Å, O₂ at 2.7 Å", "Co₂Al₉ ends, before relaxing and in one cell of its face, in CoAl, Al₂ at 0.4 Å, Al₂ at 0.7 Å, Al₂ at 1.1 Å"], "other_endings": ["in the same DFT with Co₂Al₉ ending in Co, Al at 0.5 Å, CoAl at 1.0 Å, Al₂ at 1.3 Å, which ranks 0.10 J/m² behind: electron barrier 2.15 eV, hole barrier 2.21 eV, dipole +2.28 eV and work of separation 6.91 J/m², with a bare work function of 4.18 eV for Co₂Al₉ and Al–O nearest across (its joined cell's furthest atom, of O, moved 2.64 Å; less sure, for a rearranged joined cell and the start of a reaction or of mixing)", "another pair of endings ties with the first, in this ranking or in the potential's alone, so its values could have come first"], "bonding": "shortest distance across 1.76 Å (Al–O, the film's atom first); contacts within 1.17 times their covalent radii and 0.7 Å of both atoms' shortest: Al–O 27.0 per nm² at 1.76–2.17 Å, Co–O 6.0 per nm² at 1.92–2.17 Å, Al–Li 3.0 per nm² at 2.47–2.55 Å", "structure": {"cell_A": [[-6.201, 0.0, 0.0], [0.0, -10.74, 0.0], [0.0, 0.0, 44.8]], "symbols": "Li O O Li Li O O Li Li O O Li Li O O Li Li O O Li Li O O Li Li O O Li Li O O Li Li O O Li Li O O Li Li O O Li Li O O Li Li O O Li Li O O Li Li O O Li Li O O Li Li O O Li Li O O Li Li O O Li Li O O Li Li O O Li Li O O Li Li O O Li Li O O Li Li O O Li Li O O Li Li O O Li Li O O Li Li O O Li Li O O Li Li O O Li Li O O Li Li O O Li Li O O Li Li O O Li Li O O Li Li O O Li Li O O Li Li O O Li Li O O Li Al Co Al Al Al Al Al Al Al Al Co Al Co Al Al Al Al Al Al Al Al Co Al Co Al Al Al Al Al Al Al Al Co Al Co Al Al Al Al Al Al Al Al Co Al Co Al Al Al Al Al Al Al Al Co", "substrate_atoms": 160, "positions_from_the_learned_potential_A": [[-1.58, -8.08, 7.07], [-4.58, -6.23, 7.8], [-0.04, -8.98, 7.64], [-3.18, -7.21, 8.55], [-4.56, -9.79, 8.33], [-4.63, -6.26, 9.33], [-0.03, -8.96, 9.17], [-1.54, -8.05, 10.34], [-4.66, -8.06, 10.36], [-3.1, -7.16, 11.46], [-4.65, -9.85, 11.46], [-4.65, -6.27, 12.23], [-0.0, -8.95, 12.23], [-3.1, -7.16, 13.0], [-4.65, -9.85, 13.0], [-1.55, -8.06, 14.12], [-4.65, -8.06, 14.12], [-4.65, -6.27, 15.25], [-0.0, -8.95, 15.25], [-3.1, -7.16, 16.02], [-4.65, -9.85, 16.02], [-4.65, -6.27, 16.79], [-0.0, -8.95, 16.79], [-1.55, -8.06, 17.91], [-4.65, -8.06, 17.91], [-3.1, -7.16, 19.03], [-4.65, -9.85, 19.03], [-4.65, -6.27, 19.8], [-0.0, -8.95, 19.8], [-3.14, -7.11, 20.56], [-4.66, -9.9, 20.58], [-1.79, -7.63, 21.75], [-4.5, -7.67, 21.9], [-4.83, -6.4, 23.95], [-6.02, -9.11, 23.65], [-2.95, -6.74, 23.8], [-4.57, -9.81, 22.81], [-3.41, -7.44, 26.19], [-4.8, -10.14, 26.06], [-4.48, -8.21, 24.25], [-3.13, -5.39, 7.07], [-6.13, -3.54, 7.8], [-1.59, -6.29, 7.64], [-4.73, -4.53, 8.55], [-6.11, -7.1, 8.33], [-6.18, -3.57, 9.33], [-1.58, -6.28, 9.17], [-3.09, -5.37, 10.34], [-0.01, -5.38, 10.36], [-4.65, -4.48, 11.46], [-0.0, -7.16, 11.46], [-0.0, -3.58, 12.23], [-1.55, -6.27, 12.23], [-4.65, -4.48, 13.0], [-0.0, -7.16, 13.0], [-3.1, -5.37, 14.12], [-6.2, -5.37, 14.12], [-0.0, -3.58, 15.25], [-1.55, -6.27, 15.25], [-4.65, -4.48, 16.02], [-0.0, -7.16, 16.02], [-0.0, -3.58, 16.79], [-1.55, -6.27, 16.79], [-3.1, -5.37, 17.91], [-6.2, -5.37, 17.91], [-4.65, -4.48, 19.03], [-0.0, -7.16, 19.03], [-0.0, -3.58, 19.8], [-1.55, -6.27, 19.8], [-4.64, -4.51, 20.56], [-0.02, -7.15, 20.59], [-2.97, -5.3, 21.57], [-0.15, -5.28, 21.68], [-0.05, -3.58, 22.93], [-1.53, -6.12, 22.83], [-4.52, -4.24, 23.93], [-0.35, -7.32, 23.72], [-6.03, -4.1, 25.58], [-0.92, -6.55, 25.63], [-0.13, -5.25, 24.06], [-0.03, -0.02, 7.07], [-3.03, -8.92, 7.8], [-4.69, -0.92, 7.64], [-1.63, -9.9, 8.55], [-3.01, -1.73, 8.33], [-3.08, -8.94, 9.33], [-4.68, -0.91, 9.17], [-6.19, -10.74, 10.34], [-3.11, -0.01, 10.36], [-1.55, -9.85, 11.46], [-3.1, -1.79, 11.46], [-3.1, -8.95, 12.23], [-4.65, -0.9, 12.23], [-1.55, -9.85, 13.0], [-3.1, -1.79, 13.0], [0.0, 0.0, 14.12], [-3.1, 0.0, 14.12], [-3.1, -8.95, 15.25], [-4.65, -0.9, 15.25], [-1.55, -9.85, 16.02], [-3.1, -1.79, 16.02], [-3.1, -8.95, 16.79], [-4.65, -0.9, 16.79], [0.0, 0.0, 17.91], [-3.1, 0.0, 17.91], [-1.55, -9.85, 19.03], [-3.1, -1.79, 19.03], [-3.1, -8.95, 19.8], [-4.65, -0.9, 19.8], [-1.56, -9.9, 20.59], [-3.07, -1.81, 20.54], [-6.19, -0.16, 21.53], [-3.12, -0.09, 21.39], [-3.12, -8.74, 23.11], [-4.53, -0.88, 22.51], [-1.49, -9.6, 22.98], [-2.96, -1.66, 23.54], [-1.52, -9.61, 25.75], [-4.54, -0.65, 24.02], [-2.99, -10.17, 24.56], [-4.68, -2.71, 7.07], [-1.48, -0.86, 7.8], [-3.14, -3.61, 7.64], [-0.08, -1.84, 8.55], [-1.46, -4.42, 8.33], [-1.53, -0.89, 9.33], [-3.13, -3.59, 9.17], [-4.64, -2.68, 10.34], [-1.56, -2.69, 10.36], [-6.2, -1.79, 11.46], [-1.55, -4.48, 11.46], [-1.55, -0.9, 12.23], [-3.1, -3.58, 12.23], [-6.2, -1.79, 13.0], [-1.55, -4.48, 13.0], [-4.65, -2.69, 14.12], [-1.55, -2.69, 14.12], [-1.55, -0.9, 15.25], [-3.1, -3.58, 15.25], [-6.2, -1.79, 16.02], [-1.55, -4.48, 16.02], [-1.55, -0.9, 16.79], [-3.1, -3.58, 16.79], [-4.65, -2.69, 17.91], [-1.55, -2.69, 17.91], [-6.2, -1.79, 19.03], [-1.55, -4.48, 19.03], [-1.55, -0.9, 19.8], [-3.1, -3.58, 19.8], [-0.01, -1.83, 20.56], [-1.55, -4.46, 20.54], [-4.73, -2.88, 21.72], [-1.45, -2.8, 21.59], [-1.24, -0.64, 23.53], [-3.1, -3.43, 22.73], [-5.97, -1.81, 23.29], [-1.71, -4.39, 23.21], [-0.28, -1.41, 25.89], [-2.87, -3.4, 24.26], [-1.06, -2.8, 24.65], [-1.59, -8.6, 37.73], [-2.4, -6.54, 36.96], [-3.2, -3.54, 36.9], [-4.6, -5.74, 36.67], [-2.46, -0.08, 36.54], [-0.87, -2.17, 36.29], [-3.9, -8.27, 36.28], [-6.05, -10.04, 36.02], [-1.05, -4.8, 36.12], [-0.42, -7.35, 35.74], [-5.27, -3.69, 35.66], [-4.58, -1.53, 35.43], [-3.93, -10.16, 34.77], [-2.74, -6.44, 34.62], [-1.8, -9.13, 34.28], [-3.37, -3.69, 34.19], [-5.33, -5.54, 33.98], [-2.24, -1.08, 33.92], [-0.16, -2.81, 33.67], [-4.87, -8.19, 33.63], [-5.81, -0.09, 33.34], [-0.81, -7.19, 33.27], [-1.51, -5.01, 32.77], [-2.24, -2.86, 32.29], [-3.45, -10.01, 32.26], [-4.39, -1.86, 31.98], [-2.82, -7.23, 31.93], [-0.82, -9.02, 31.65], [-3.92, -4.5, 31.57], [-5.93, -6.31, 31.26], [-1.26, -0.91, 31.3], [-0.35, -3.51, 30.95], [-5.33, -10.63, 30.95], [-4.63, -8.51, 30.32], [-3.9, -6.34, 29.88], [-2.7, -2.66, 29.88], [-1.72, -5.35, 29.47], [-3.24, -10.74, 29.59], [-5.39, -1.65, 29.27], [-2.19, -7.97, 29.19], [-0.33, -9.89, 29.05], [-4.96, -4.35, 29.02], [-5.86, -7.05, 28.46], [-0.83, -3.32, 28.54], [-1.26, -1.23, 27.43], [-2.2, -9.86, 27.71], [-3.57, -5.95, 27.47], [-4.36, -8.81, 27.21], [-2.95, -3.41, 27.32], [-0.7, -5.08, 26.8], [-3.94, -0.68, 27.08], [-5.54, -2.79, 26.65], [-1.72, -7.96, 26.33], [-0.11, -10.53, 24.82], [-5.27, -6.84, 26.03]], "relaxed_positions_A": [[-1.58, -8.08, 7.07], [-4.58, -6.23, 7.8], [-0.04, -8.98, 7.64], [-3.18, -7.21, 8.55], [-4.56, -9.79, 8.33], [-4.63, -6.26, 9.33], [-0.03, -8.96, 9.17], [-1.54, -8.05, 10.34], [-4.66, -8.06, 10.36], [-3.1, -7.16, 11.46], [-4.65, -9.85, 11.46], [-4.65, -6.27, 12.23], [0.0, -8.95, 12.23], [-3.1, -7.16, 13.0], [-4.65, -9.85, 13.0], [-1.55, -8.06, 14.12], [-4.65, -8.06, 14.12], [-4.65, -6.27, 15.25], [0.0, -8.95, 15.25], [-3.1, -7.16, 16.02], [-4.65, -9.85, 16.02], [-4.65, -6.27, 16.79], [0.0, -8.95, 16.79], [-1.55, -8.06, 17.91], [-4.65, -8.06, 17.91], [-3.1, -7.16, 19.03], [-4.65, -9.85, 19.03], [-4.65, -6.27, 19.8], [0.0, -8.95, 19.8], [-3.15, -7.13, 20.55], [-4.66, -9.85, 20.55], [-2.04, -7.64, 22.06], [-4.53, -8.16, 21.58], [-4.91, -6.33, 24.34], [-6.07, -9.17, 23.74], [-3.0, -5.92, 24.46], [-4.59, -10.02, 23.25], [-3.34, -7.19, 26.32], [-4.68, -10.03, 26.11], [-4.31, -8.06, 24.11], [-3.13, -5.39, 7.07], [-6.13, -3.54, 7.8], [-1.59, -6.29, 7.64], [-4.73, -4.53, 8.55], [-6.11, -7.1, 8.33], [-6.18, -3.57, 9.33], [-1.58, -6.28, 9.17], [-3.09, -5.37, 10.34], [-0.01, -5.38, 10.36], [-4.65, -4.48, 11.46], [0.0, -7.16, 11.46], [0.0, -3.58, 12.23], [-1.55, -6.27, 12.23], [-4.65, -4.48, 13.0], [0.0, -7.16, 13.0], [-3.1, -5.37, 14.12], [-6.2, -5.37, 14.12], [0.0, -3.58, 15.25], [-1.55, -6.27, 15.25], [-4.65, -4.48, 16.02], [0.0, -7.16, 16.02], [0.0, -3.58, 16.79], [-1.55, -6.27, 16.79], [-3.1, -5.37, 17.91], [-6.2, -5.37, 17.91], [-4.65, -4.48, 19.03], [0.0, -7.16, 19.03], [0.0, -3.58, 19.8], [-1.55, -6.27, 19.8], [-4.65, -4.49, 20.56], [0.02, -7.17, 20.57], [-2.99, -5.3, 21.7], [-0.15, -5.28, 21.78], [-0.04, -3.58, 22.87], [-1.62, -6.1, 23.06], [-4.79, -3.96, 24.11], [-0.4, -7.36, 23.94], [-6.12, -3.86, 25.73], [-0.87, -6.36, 25.91], [-0.24, -5.27, 24.37], [-0.03, -0.02, 7.07], [-3.03, -8.92, 7.8], [-4.69, -0.92, 7.64], [-1.63, -9.9, 8.55], [-3.01, -1.73, 8.33], [-3.08, -8.94, 9.33], [-4.68, -0.91, 9.17], [-6.19, -10.74, 10.34], [-3.11, -0.01, 10.36], [-1.55, -9.85, 11.46], [-3.1, -1.79, 11.46], [-3.1, -8.95, 12.23], [-4.65, -0.9, 12.23], [-1.55, -9.85, 13.0], [-3.1, -1.79, 13.0], [0.0, 0.0, 14.12], [-3.1, 0.0, 14.12], [-3.1, -8.95, 15.25], [-4.65, -0.9, 15.25], [-1.55, -9.85, 16.02], [-3.1, -1.79, 16.02], [-3.1, -8.95, 16.79], [-4.65, -0.9, 16.79], [0.0, 0.0, 17.91], [-3.1, 0.0, 17.91], [-1.55, -9.85, 19.03], [-3.1, -1.79, 19.03], [-3.1, -8.95, 19.8], [-4.65, -0.9, 19.8], [-1.54, -9.89, 20.57], [-3.08, -1.78, 20.56], [-6.12, -0.06, 21.49], [-3.17, 0.12, 21.56], [-3.19, -8.99, 22.87], [-4.72, -0.96, 22.62], [-1.55, -9.7, 23.2], [-3.12, -1.73, 23.6], [-1.41, -9.38, 25.94], [-4.74, -0.88, 24.14], [-2.85, -10.33, 25.0], [-4.68, -2.71, 7.07], [-1.48, -0.86, 7.8], [-3.14, -3.61, 7.64], [-0.08, -1.84, 8.55], [-1.46, -4.42, 8.33], [-1.53, -0.89, 9.33], [-3.13, -3.59, 9.17], [-4.64, -2.68, 10.34], [-1.56, -2.69, 10.36], [-6.2, -1.79, 11.46], [-1.55, -4.48, 11.46], [-1.55, -0.9, 12.23], [-3.1, -3.58, 12.23], [-6.2, -1.79, 13.0], [-1.55, -4.48, 13.0], [-4.65, -2.69, 14.12], [-1.55, -2.69, 14.12], [-1.55, -0.9, 15.25], [-3.1, -3.58, 15.25], [-6.2, -1.79, 16.02], [-1.55, -4.48, 16.02], [-1.55, -0.9, 16.79], [-3.1, -3.58, 16.79], [-4.65, -2.69, 17.91], [-1.55, -2.69, 17.91], [-6.2, -1.79, 19.03], [-1.55, -4.48, 19.03], [-1.55, -0.9, 19.8], [-3.1, -3.58, 19.8], [-0.01, -1.79, 20.55], [-1.56, -4.48, 20.54], [-4.78, -2.87, 21.77], [-1.45, -2.82, 21.58], [-1.46, -0.68, 23.99], [-3.14, -3.46, 22.79], [-6.21, -1.83, 23.41], [-1.63, -4.28, 23.28], [-0.27, -1.21, 26.23], [-2.95, -3.56, 24.32], [-1.4, -2.44, 25.14], [-1.54, -8.49, 38.02], [-2.35, -6.43, 37.25], [-3.16, -3.44, 37.19], [-4.55, -5.63, 36.96], [-2.41, 0.03, 36.83], [-0.82, -2.06, 36.58], [-3.85, -8.16, 36.57], [-6.0, -9.94, 36.3], [-1.0, -4.69, 36.41], [-0.37, -7.25, 36.03], [-5.22, -3.58, 35.95], [-4.53, -1.42, 35.72], [-3.88, -10.05, 35.06], [-2.69, -6.34, 34.91], [-1.76, -9.03, 34.56], [-3.32, -3.58, 34.48], [-5.28, -5.43, 34.27], [-2.19, -0.97, 34.21], [-0.11, -2.7, 33.96], [-4.82, -8.08, 33.92], [-5.76, 0.02, 33.63], [-0.76, -7.08, 33.55], [-1.46, -4.9, 33.06], [-2.19, -2.75, 32.57], [-3.4, -9.9, 32.55], [-4.34, -1.75, 32.27], [-2.77, -7.12, 32.21], [-0.77, -8.91, 31.94], [-3.87, -4.4, 31.86], [-5.93, -6.21, 31.5], [-1.22, -0.78, 31.56], [-0.31, -3.4, 31.22], [-5.29, -10.53, 31.25], [-4.58, -8.4, 30.66], [-3.86, -6.23, 30.18], [-2.65, -2.53, 30.16], [-1.69, -5.23, 29.74], [-3.19, -10.59, 29.86], [-5.33, -1.54, 29.54], [-2.17, -7.84, 29.41], [-0.24, -9.76, 29.28], [-4.94, -4.27, 29.27], [-5.79, -6.98, 28.73], [-0.78, -3.21, 28.79], [-1.24, -1.08, 27.78], [-2.19, -9.72, 27.94], [-3.54, -5.87, 27.73], [-4.29, -8.67, 27.25], [-2.92, -3.29, 27.64], [-0.61, -4.91, 27.04], [-3.95, -0.52, 27.34], [-5.52, -2.64, 26.89], [-1.61, -7.8, 26.68], [-0.12, -10.46, 25.06], [-5.21, -6.7, 26.21]], "largest_force_eV_per_A": 0.059}, "notes_on_the_results": {"warnings": ["LiO's bare levels, and so the dipole, are those of its partly filled plane, and may be far from a real surface's. So may the line-up, where the crystals hardly bond.", "The joined cell has rearranged, moving an atom of O in LiO by 2.6 Å and an atom of Al in Co₂Al₉ by 1.4 Å, and another search could end elsewhere.", "The crystals have begun to react or mix, and the values include that. These atoms have lost at least half of their shortest bonds to their own crystal, and are bonded to the other: 1 O of LiO (from O to Co), 8 O of LiO (from O to Al), 1 Li of LiO (from O to Al) and 1 Al of Co₂Al₉ (from Al to O)."]}, "run_times": ["structure search with the learned potential PET-MAD and D3 (215 atoms): 1,721 s on 16 vCPUs (AMD EPYC).", "r²SCAN+rVV10 potentials and edges of a bulk crystal in our DFT code (8 atoms): 4 s on 16 vCPUs (AMD EPYC).", "HSE06 band edges of a bulk crystal in our DFT code (8 atoms): 3 s on 16 vCPUs (AMD EPYC).", "r²SCAN+rVV10 relaxation of a slab in our DFT code, 5 runs (55 to 215 atoms): 47 to 1,285 s each on 16 vCPUs (AMD EPYC, Intel Xeon).", "r²SCAN+rVV10 single point of a slab in our DFT code, 5 runs (55 to 215 atoms): 37 to 447 s each on 16 vCPUs (AMD EPYC, Intel Xeon)."]}